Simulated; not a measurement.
{"material": "P-4m2 HgCdTe₂(100) [zincblende (110)] on Pmc2₁ ScAlN₂(100) [wurtzite (11-20)]", "family": "junctions of semiconductors and insulators", "design": {"substrate": "ScAlN2", "film": "HgCdTe2", "fit": 1}, "method": "One abrupt interface between two stoichiometric slabs in vacuum, at 0 K, with the film strained to the substrate. Indices are on the axes of each space group's standard setting. Each crystal was relaxed beforehand in r²SCAN+rVV10 in VASP. The learned potential PET-MAD ranked its faces and endings, and with D3 chose the arrangement, and but for magnetic metals and some other magnets set the film's thinning and inner displacements and each slab's far face, which DFT holds as they are. r²SCAN+rVV10 in our DFT code (PAW, 480 eV, dipole correction) relaxed up to 6 Å on each side of the interface, and the same atoms of each slab alone, for up to three pairs of endings. The values are those of the pair with the highest work of separation less the cost of its two cuts, which is the potential's less what the bare slabs gain in DFT. Band edges are those of the unstrained bulk crystals in HSE06, plus any spin–orbit shift from r²SCAN in VASP, lined up by the atoms' potentials in each slab's middle, and followed to the interface along any field there.", "check_against_measurements": {"summary": "The valence offsets were compared with published measurements on 103 pairs, whatever face was measured, and the conduction offsets on 40, many of them derived from measured gaps. They were 0.91 and 0.93 eV off (root mean square). Half of the valence offsets were within 0.38 eV, but 19 missed by over 1 eV, and the worst by 3.9 eV. Sorted afterwards, those with a face that is said to be made neutral by a partly filled plane, or with a warning of a field, did no better than predicting no change, and those with a gap of over 6 eV were about 1.2 eV off. The work and the dipole are unchecked. About a fifth of the library was added after this comparison: most of its magnets, ordered alloys and semimetals, every crystal of over 24 atoms, and those with Pr, Nd or a noble gas.", "properties": {"valence offset": {"bar": "missed, with a mean error in a change of 0.92 eV, against a bar of 0.35 and 1.76 for predicting no change", "least_change_taken_as_resolved": "0.95 eV"}, "conduction offset": {"bar": "missed, with a mean error in a change of 0.70 eV, against a bar of 0.35 and 1.42 for predicting no change", "least_change_taken_as_resolved": "0.95 eV"}}}, "warnings": ["Spin–orbit coupling may close or invert HgCdTe₂'s gap, which these edges don't allow for, so they may be out by a few tenths of an eV.", "Under this face, ScAlN₂'s ordered cell has planes with unlike shares of Sc and Al, where a random alloy's are alike. So its bare levels and the values belong to this ordering and ending, and needn't be the alloy's.", "Under this face, HgCdTe₂'s ordered cell has planes with unlike shares of Hg and Cd, where a random alloy's are alike. So its bare levels and the values belong to this ordering and ending, and needn't be the alloy's.", "ScAlN₂ is a small ordered cell, which stands for a crystal whose mixed atoms are usually disordered. Its gap and band edges may differ from a random one's by a few tenths of an eV.", "HgCdTe₂ is a small ordered cell, which stands for a crystal whose mixed atoms are usually disordered. Its gap and band edges may differ from a random one's by a few tenths of an eV.", "Nothing tests how far the two crystals would react in time, or whether this interface could be grown. Other faces, endings or oxygen contents can give very different values."], "caution": "Some of these results are doubtful; see the notes after them.", "substrate": {"formula": "ScAlN2", "space_group": "Pmc2_1", "lattice_lengths_A": [3.322, 5.916, 4.934], "face": "(100)", "cells_in_the_ending": 1, "outer_planes_before_relaxing": "Sc₂N₂, Al₂N₂ at 1.7 Å", "on_the_relaxed_bare_face": "each element's outermost atom lies at a depth of 0.0 Å for Sc, 0.1 Å for N and 1.7 Å for Al", "hse06_gap_eV": 4.21, "r2scan_rvv10_gap_without_spin_orbit_coupling_eV": 3.37, "spin_orbit_coupling_included": false, "bare_ionisation_energy_eV": 3.92, "bare_electron_affinity_eV": -0.28}, "film": {"formula": "HgCdTe2", "space_group": "P-4m2", "lattice_lengths_A": [4.609, 4.609, 6.555], "face": "(100)", "cells_in_the_ending": 1, "outer_planes_before_relaxing": "CdTe, HgTe at 2.3 Å", "on_the_relaxed_bare_face": "each element's outermost atom lies at a depth of 0.0 Å for Te, 0.8 Å for Cd and 2.5 Å for Hg", "note": "The lattice lengths are the unstrained crystal's, and the bare levels the strained film's.", "hse06_gap_eV": 0.43, "r2scan_rvv10_gap_without_spin_orbit_coupling_eV": 0.29, "spin_orbit_coupling_included": true, "bare_ionisation_energy_eV": 5.07, "bare_electron_affinity_eV": 4.64}, "fit": "4 cells of HgCdTe₂(100) on 4 of ScAlN₂(100), with [011] along [01-1], in 116.7 Å² and 272 atoms; the film is strained by +0.7% and −4.0% in the plane and +2.1% along its normal", "values": {"valence_offset_eV": 0.49, "conduction_offset_eV": -3.29, "work_of_separation_J_per_m2": 0.7, "shortest_distance_across_A": 2.18, "interface_dipole_eV": 1.63, "alignment": "straddling (type I), with the lower conduction edge in HgCdTe₂ and the higher valence edge in HgCdTe₂"}, "standard_errors": {"work_of_separation_J_per_m2": 0.01, "valence_offset_eV": 0.02, "conduction_offset_eV": 0.02, "interface_dipole_eV": 0.08, "shortest_distance_across_A": 0.02}, "definitions": {"valence_offset_eV": "The film's valence edge less the substrate's.", "conduction_offset_eV": "The film's conduction edge less the substrate's.", "work_of_separation_J_per_m2": "The energy to part the interface into two relaxed slabs, with the film still strained.", "shortest_distance_across_A": "The shortest distance between an atom of the substrate and one of the film.", "interface_dipole_eV": "How far joining raises the film's levels against the substrate's, from where a common vacuum level puts them.", "standard_errors": "Rough allowances for tied endings, a field in a slab, charge in r²SCAN's bands or a semimetal's gap on the k-mesh. They aren't statistical, and leave out the method's own error."}, "search": ["the learned potential PET-MAD, with D3's dispersion, relaxed 64 placings of 4 pairs of endings, and has a work of separation of 0.73 J/m² for this one", "ScAlN₂ ends, before relaxing and in one cell of its face, in Sc₂N₂, Al₂N₂ at 1.7 Å", "HgCdTe₂ ends, before relaxing and in one cell of its face, in CdTe, HgTe at 2.3 Å", "ScAlN₂'s indices are on its ordered cell's axes, and its (100) is the (11-20) face of its parent wurtzite", "HgCdTe₂'s indices are on its ordered cell's axes, and its (100) is the (110) face of its parent zincblende"], "other_endings": ["in the same DFT with HgCdTe₂ ending in HgTe, CdTe at 2.3 Å, which ranks 0.02 J/m² behind: valence offset +0.54 eV, conduction offset −3.24 eV, dipole +1.80 eV and work of separation 0.68 J/m², with a bare ionisation energy of 5.19 eV for HgCdTe₂ and Hg–N nearest across (its joined cell's furthest atom, of Hg, moved 1.60 Å; less sure, for states deep in a bare slab's gap and a rearranged joined cell)", "in the same DFT with ScAlN₂ ending in Al₂N₂, Sc₂N₂ at 1.7 Å, which ranks 0.14 J/m² behind: valence offset +1.87 eV, conduction offset −1.91 eV, dipole +0.10 eV and work of separation 0.57 J/m², with a bare ionisation energy of 6.84 eV for ScAlN₂ and Cd–N nearest across (its joined cell's furthest atom, of Te, moved 1.19 Å)", "another pair of endings ties with the first, in this ranking or in the potential's alone, so its values could have come first"], "bonding": "shortest distance across 2.18 Å (Cd–N, the film's atom first); contacts within 1.17 times their covalent radii and 0.7 Å of both atoms' shortest: Cd–N 2.6 per nm² at 2.18–2.24 Å, Te–Sc 4.3 per nm² at 2.93–3.24 Å", "structure": {"cell_A": [[4.934, 5.916, 0.0], [-9.868, 11.831, 0.0], [0.0, 0.0, 56.0]], "symbols": "Al Al N N Sc Sc N N Al Al N N Sc Sc N N Al Al N N Sc Sc N N Al Al N N Sc Sc N N Al Al N N Sc Sc N N Al Al N N Sc Sc N N Al Al N N Sc Sc N N Al Al N N Sc Sc N N Al Al N N Sc Sc N N Al Al N N Sc Sc N N Al Al N N Sc Sc N N Al Al N N Sc Sc N N Al Al N N Sc Sc N N Al Al N N Sc Sc N N Al Al N N Sc Sc N N Al Al N N Sc Sc N N Al Al N N Sc Sc N N Al Al N N Sc Sc N N Al Al N N Sc Sc N N Al Al N N Sc Sc N N Al Al N N Sc Sc N N Al Al N N Sc Sc N N Al Al N N Sc Sc N N Al Al N N Sc Sc N N Hg Te Cd Te Hg Te Cd Te Hg Te Cd Te Hg Te Cd Te Hg Te Cd Te Hg Te Cd Te Hg Te Cd Te Hg Te Cd Te Hg Te Cd Te Hg Te Cd Te Hg Te Cd Te Hg Te Cd Te Hg Te Cd Te Hg Te Cd Te Hg Te Cd Te Hg Te Cd Te Hg Te Cd Te Hg Te Cd Te Hg Te Cd Te Hg Te Cd Te", "substrate_atoms": 192, "positions_from_the_learned_potential_A": [[-2.3, 9.6, 7.26], [-4.77, 8.14, 7.26], [-0.55, 9.75, 6.95], [-3.02, 8.0, 6.95], [-0.01, 10.83, 8.57], [-2.48, 6.92, 8.57], [-2.8, 10.73, 8.65], [-0.34, 7.02, 8.65], [-2.38, 9.81, 10.31], [-4.85, 7.94, 10.31], [-0.5, 9.72, 10.26], [-2.96, 8.03, 10.26], [-0.0, 10.79, 11.94], [-2.47, 6.95, 11.94], [-2.77, 10.75, 11.94], [-0.31, 7.0, 11.94], [-2.38, 9.82, 13.6], [-4.84, 7.93, 13.6], [-0.5, 9.7, 13.6], [-2.96, 8.05, 13.6], [-0.0, 10.79, 15.26], [-2.47, 6.95, 15.26], [-2.77, 10.75, 15.26], [-0.31, 7.0, 15.26], [-2.38, 9.82, 16.92], [-4.84, 7.93, 16.92], [-0.5, 9.7, 16.92], [-2.96, 8.05, 16.92], [-0.0, 10.79, 18.58], [-2.47, 6.95, 18.58], [-2.77, 10.75, 18.58], [-0.31, 7.0, 18.58], [-2.38, 9.82, 20.24], [-4.84, 7.93, 20.24], [-0.5, 9.7, 20.24], [-2.96, 8.05, 20.24], [0.01, 10.82, 21.88], [-2.46, 6.95, 21.92], [-2.77, 10.77, 21.85], [-0.3, 6.99, 21.93], [-2.32, 9.89, 23.51], [-4.84, 7.93, 23.47], [-0.45, 9.73, 23.55], [-2.96, 8.12, 23.56], [0.09, 10.81, 25.21], [-2.77, 7.05, 25.29], [-2.68, 10.95, 25.02], [-0.56, 7.1, 25.28], [-7.23, 9.6, 7.26], [-4.77, 14.06, 7.26], [-5.48, 9.75, 6.95], [-3.02, 13.91, 6.95], [-4.95, 10.83, 8.57], [-2.48, 12.83, 8.57], [-7.74, 10.73, 8.65], [-5.27, 7.02, 8.65], [-7.31, 9.81, 10.31], [-4.85, 13.86, 10.31], [-5.43, 9.72, 10.26], [-2.96, 13.94, 10.26], [-4.94, 10.79, 11.94], [-2.47, 12.87, 11.94], [-7.71, 10.75, 11.94], [-5.24, 7.0, 11.94], [-7.31, 9.82, 13.6], [-4.84, 13.84, 13.6], [-5.43, 9.7, 13.6], [-2.96, 13.96, 13.6], [-4.94, 10.79, 15.26], [-2.47, 12.87, 15.26], [-7.71, 10.75, 15.26], [-5.24, 7.0, 15.26], [-7.31, 9.82, 16.92], [-4.84, 13.84, 16.92], [-5.43, 9.7, 16.92], [-2.96, 13.96, 16.92], [-4.94, 10.79, 18.58], [-2.47, 12.87, 18.58], [-7.71, 10.75, 18.58], [-5.24, 7.0, 18.58], [-7.31, 9.82, 20.24], [-4.84, 13.84, 20.24], [-5.43, 9.7, 20.24], [-2.96, 13.96, 20.24], [-4.95, 10.79, 21.92], [-2.48, 12.87, 21.91], [-7.73, 10.73, 21.94], [-5.25, 7.01, 21.85], [-7.32, 9.81, 23.61], [-4.88, 13.77, 23.51], [-5.45, 9.68, 23.62], [-2.98, 13.94, 23.63], [-4.74, 10.76, 25.22], [-2.28, 12.89, 25.24], [-7.83, 10.7, 25.28], [-5.15, 6.87, 25.0], [2.63, 3.69, 7.26], [0.17, 2.23, 7.26], [-5.48, 15.67, 6.95], [-7.95, 13.91, 6.95], [-4.95, 16.75, 8.57], [-7.41, 12.83, 8.57], [2.13, 4.82, 8.65], [-5.27, 12.93, 8.65], [2.55, 3.89, 10.31], [0.09, 2.03, 10.31], [-5.43, 15.63, 10.26], [-7.9, 13.94, 10.26], [-4.94, 16.71, 11.94], [-7.4, 12.87, 11.94], [2.16, 4.83, 11.94], [-5.24, 12.92, 11.94], [2.56, 3.9, 13.6], [0.09, 2.01, 13.6], [-5.43, 15.62, 13.6], [-7.9, 13.96, 13.6], [-4.94, 16.71, 15.26], [-7.4, 12.87, 15.26], [2.16, 4.83, 15.26], [-5.24, 12.92, 15.26], [2.56, 3.9, 16.92], [0.09, 2.01, 16.92], [-5.43, 15.62, 16.92], [-7.9, 13.96, 16.92], [-4.94, 16.71, 18.58], [-7.4, 12.87, 18.58], [2.16, 4.83, 18.58], [-5.24, 12.92, 18.58], [2.56, 3.9, 20.24], [0.09, 2.01, 20.24], [-5.43, 15.62, 20.24], [-7.9, 13.96, 20.24], [-4.99, 16.69, 21.96], [-7.4, 12.86, 21.9], [2.16, 4.81, 21.9], [-5.24, 12.91, 21.83], [2.44, 3.87, 23.59], [0.03, 1.94, 23.52], [-5.51, 15.55, 23.64], [-7.96, 13.91, 23.59], [-5.0, 16.58, 25.31], [-7.41, 12.78, 25.21], [1.83, 4.86, 25.12], [-5.43, 12.6, 24.83], [-2.3, 3.69, 7.26], [0.17, 8.14, 7.26], [-0.55, 3.84, 6.95], [1.92, 8.0, 6.95], [-0.01, 4.91, 8.57], [2.46, 6.92, 8.57], [-2.8, 4.82, 8.65], [-0.34, 1.1, 8.65], [-2.38, 3.89, 10.31], [0.09, 7.94, 10.31], [-0.5, 3.8, 10.26], [1.97, 8.03, 10.26], [-0.0, 4.88, 11.94], [2.46, 6.95, 11.94], [-2.77, 4.83, 11.94], [-0.31, 1.09, 11.94], [-2.38, 3.9, 13.6], [0.09, 7.93, 13.6], [-0.5, 3.78, 13.6], [1.97, 8.05, 13.6], [-0.0, 4.88, 15.26], [2.46, 6.95, 15.26], [-2.77, 4.83, 15.26], [-0.31, 1.09, 15.26], [-2.38, 3.9, 16.92], [0.09, 7.93, 16.92], [-0.5, 3.78, 16.92], [1.97, 8.05, 16.92], [-0.0, 4.88, 18.58], [2.46, 6.95, 18.58], [-2.77, 4.83, 18.58], [-0.31, 1.09, 18.58], [-2.38, 3.9, 20.24], [0.09, 7.93, 20.24], [-0.5, 3.78, 20.24], [1.97, 8.05, 20.24], [-0.0, 4.86, 21.9], [2.42, 6.95, 21.93], [-2.79, 4.84, 21.82], [-0.35, 1.07, 21.83], [-2.44, 3.89, 23.46], [0.04, 7.94, 23.61], [-0.55, 3.75, 23.55], [1.92, 8.02, 23.65], [-0.4, 4.99, 25.18], [2.52, 6.85, 25.26], [-2.71, 5.08, 24.87], [-0.42, 0.78, 24.91], [-3.0, 9.79, 48.23], [-2.36, 12.38, 49.05], [-1.09, 12.67, 46.55], [-5.06, 9.4, 46.43], [-3.46, 9.7, 44.12], [-2.51, 12.36, 44.11], [-1.0, 12.7, 41.76], [-5.0, 9.42, 41.76], [-3.46, 9.7, 39.41], [-2.51, 12.36, 39.41], [-1.0, 12.7, 37.06], [-5.0, 9.42, 37.06], [-3.46, 9.7, 34.71], [-2.51, 12.36, 34.7], [-1.0, 12.7, 32.35], [-5.0, 9.42, 32.35], [-3.34, 9.82, 30.13], [-2.84, 12.56, 30.21], [-0.69, 12.51, 28.57], [-4.83, 9.15, 27.72], [-1.77, 5.35, 48.23], [-1.12, 7.94, 49.05], [0.14, 8.23, 46.55], [-3.82, 4.96, 46.43], [-2.22, 5.27, 44.12], [-1.27, 7.92, 44.11], [0.23, 8.27, 41.76], [-3.77, 4.99, 41.76], [-2.22, 5.27, 39.41], [-1.27, 7.92, 39.41], [0.23, 8.27, 37.06], [-3.77, 4.99, 37.06], [-2.22, 5.27, 34.71], [-1.27, 7.92, 34.7], [0.23, 8.27, 32.35], [-3.77, 4.99, 32.35], [-1.96, 5.2, 30.23], [-1.31, 7.92, 29.9], [-0.1, 7.92, 27.29], [-3.86, 4.67, 27.98], [-0.53, 0.91, 48.23], [0.11, 3.51, 49.05], [1.38, 3.8, 46.55], [2.34, 6.44, 46.43], [3.94, 6.74, 44.12], [-0.04, 3.48, 44.11], [1.47, 3.83, 41.76], [2.4, 6.47, 41.76], [3.94, 6.74, 39.41], [-0.04, 3.48, 39.41], [1.47, 3.83, 37.06], [2.4, 6.47, 37.06], [3.94, 6.74, 34.71], [-0.04, 3.48, 34.7], [1.47, 3.83, 32.35], [2.4, 6.47, 32.35], [-0.7, 1.15, 30.33], [0.31, 3.66, 29.72], [2.12, 4.26, 27.29], [2.38, 6.88, 28.15], [-4.23, 14.22, 48.23], [-8.53, 10.9, 49.05], [-7.26, 11.19, 46.55], [-6.29, 13.83, 46.43], [-4.69, 14.14, 44.12], [-8.67, 10.88, 44.11], [-7.17, 11.22, 41.76], [-6.23, 13.86, 41.76], [-4.69, 14.14, 39.41], [-8.67, 10.88, 39.41], [-7.17, 11.22, 37.06], [-6.23, 13.86, 37.06], [-4.69, 14.14, 34.71], [-8.67, 10.88, 34.7], [-7.17, 11.22, 32.35], [-6.23, 13.86, 32.35], [-5.17, 14.61, 29.97], [-8.51, 11.05, 29.86], [-7.39, 10.26, 27.39], [-5.68, 14.18, 27.32]], "relaxed_positions_A": [[-2.3, 9.6, 7.26], [-4.77, 8.14, 7.26], [-0.55, 9.75, 6.95], [-3.02, 8.0, 6.95], [-0.01, 10.83, 8.57], [-2.48, 6.92, 8.57], [-2.8, 10.73, 8.65], [-0.34, 7.02, 8.65], [-2.38, 9.81, 10.31], [-4.85, 7.94, 10.31], [-0.5, 9.72, 10.26], [-2.96, 8.03, 10.26], [-0.0, 10.79, 11.94], [-2.47, 6.95, 11.94], [-2.77, 10.75, 11.94], [-0.31, 7.0, 11.94], [-2.38, 9.82, 13.6], [-4.84, 7.93, 13.6], [-0.5, 9.7, 13.6], [-2.96, 8.05, 13.6], [-0.0, 10.79, 15.26], [-2.47, 6.95, 15.26], [-2.77, 10.75, 15.26], [-0.31, 7.0, 15.26], [-2.38, 9.82, 16.92], [-4.84, 7.93, 16.92], [-0.5, 9.7, 16.92], [-2.96, 8.05, 16.92], [-0.0, 10.79, 18.58], [-2.47, 6.95, 18.58], [-2.77, 10.75, 18.58], [-0.31, 7.0, 18.58], [-2.38, 9.82, 20.24], [-4.84, 7.93, 20.24], [-0.5, 9.7, 20.24], [-2.96, 8.05, 20.24], [-0.0, 10.82, 21.88], [-2.47, 6.95, 21.93], [-2.78, 10.76, 21.85], [-0.31, 6.99, 21.93], [-2.33, 9.89, 23.51], [-4.83, 7.93, 23.47], [-0.45, 9.72, 23.56], [-2.95, 8.12, 23.56], [0.1, 10.81, 25.2], [-2.76, 7.05, 25.28], [-2.7, 10.96, 25.0], [-0.56, 7.09, 25.26], [-7.23, 9.6, 7.26], [-4.77, 14.06, 7.26], [-5.48, 9.75, 6.95], [-3.02, 13.91, 6.95], [-4.95, 10.83, 8.57], [-2.48, 12.83, 8.57], [-7.74, 10.73, 8.65], [-5.27, 7.02, 8.65], [-7.31, 9.81, 10.31], [-4.85, 13.86, 10.31], [-5.43, 9.72, 10.26], [-2.96, 13.94, 10.26], [-4.94, 10.79, 11.94], [-2.47, 12.87, 11.94], [-7.71, 10.75, 11.94], [-5.24, 7.0, 11.94], [-7.31, 9.82, 13.6], [-4.84, 13.84, 13.6], [-5.43, 9.7, 13.6], [-2.96, 13.96, 13.6], [-4.94, 10.79, 15.26], [-2.47, 12.87, 15.26], [-7.71, 10.75, 15.26], [-5.24, 7.0, 15.26], [-7.31, 9.82, 16.92], [-4.84, 13.84, 16.92], [-5.43, 9.7, 16.92], [-2.96, 13.96, 16.92], [-4.94, 10.79, 18.58], [-2.47, 12.87, 18.58], [-7.71, 10.75, 18.58], [-5.24, 7.0, 18.58], [-7.31, 9.82, 20.24], [-4.84, 13.84, 20.24], [-5.43, 9.7, 20.24], [-2.96, 13.96, 20.24], [-4.95, 10.8, 21.92], [-2.49, 12.87, 21.91], [-7.74, 10.74, 21.94], [-5.26, 7.01, 21.85], [-7.31, 9.8, 23.59], [-4.87, 13.78, 23.51], [-5.44, 9.69, 23.61], [-2.98, 13.94, 23.63], [-4.75, 10.77, 25.21], [-2.27, 12.89, 25.24], [-7.84, 10.71, 25.25], [-5.15, 6.87, 25.0], [2.63, 3.69, 7.26], [0.17, 2.23, 7.26], [-5.48, 15.67, 6.95], [-7.95, 13.91, 6.95], [-4.95, 16.75, 8.57], [-7.41, 12.83, 8.57], [2.13, 4.82, 8.65], [-5.27, 12.93, 8.65], [2.55, 3.89, 10.31], [0.09, 2.03, 10.31], [-5.43, 15.63, 10.26], [-7.9, 13.94, 10.26], [-4.94, 16.71, 11.94], [-7.4, 12.87, 11.94], [2.16, 4.83, 11.94], [-5.24, 12.92, 11.94], [2.56, 3.9, 13.6], [0.09, 2.01, 13.6], [-5.43, 15.62, 13.6], [-7.9, 13.96, 13.6], [-4.94, 16.71, 15.26], [-7.4, 12.87, 15.26], [2.16, 4.83, 15.26], [-5.24, 12.92, 15.26], [2.56, 3.9, 16.92], [0.09, 2.01, 16.92], [-5.43, 15.62, 16.92], [-7.9, 13.96, 16.92], [-4.94, 16.71, 18.58], [-7.4, 12.87, 18.58], [2.16, 4.83, 18.58], [-5.24, 12.92, 18.58], [2.56, 3.9, 20.24], [0.09, 2.01, 20.24], [-5.43, 15.62, 20.24], [-7.9, 13.96, 20.24], [-4.99, 16.7, 21.96], [-7.41, 12.86, 21.9], [2.15, 4.82, 21.9], [-5.24, 12.91, 21.83], [2.45, 3.87, 23.57], [0.03, 1.94, 23.51], [-5.51, 15.55, 23.64], [-7.96, 13.91, 23.59], [-5.0, 16.59, 25.3], [-7.42, 12.78, 25.2], [1.83, 4.86, 25.1], [-5.45, 12.61, 24.84], [-2.3, 3.69, 7.26], [0.17, 8.14, 7.26], [-0.55, 3.84, 6.95], [1.92, 8.0, 6.95], [-0.01, 4.91, 8.57], [2.46, 6.92, 8.57], [-2.8, 4.82, 8.65], [-0.34, 1.1, 8.65], [-2.38, 3.89, 10.31], [0.09, 7.94, 10.31], [-0.5, 3.8, 10.26], [1.97, 8.03, 10.26], [-0.0, 4.88, 11.94], [2.46, 6.95, 11.94], [-2.77, 4.83, 11.94], [-0.31, 1.09, 11.94], [-2.38, 3.9, 13.6], [0.09, 7.93, 13.6], [-0.5, 3.78, 13.6], [1.97, 8.05, 13.6], [-0.0, 4.88, 15.26], [2.46, 6.95, 15.26], [-2.77, 4.83, 15.26], [-0.31, 1.09, 15.26], [-2.38, 3.9, 16.92], [0.09, 7.93, 16.92], [-0.5, 3.78, 16.92], [1.97, 8.05, 16.92], [-0.0, 4.88, 18.58], [2.46, 6.95, 18.58], [-2.77, 4.83, 18.58], [-0.31, 1.09, 18.58], [-2.38, 3.9, 20.24], [0.09, 7.93, 20.24], [-0.5, 3.78, 20.24], [1.97, 8.05, 20.24], [-0.01, 4.86, 21.9], [2.42, 6.95, 21.93], [-2.8, 4.83, 21.82], [-0.36, 1.07, 21.83], [-2.43, 3.89, 23.45], [0.04, 7.94, 23.6], [-0.55, 3.75, 23.56], [1.92, 8.02, 23.65], [-0.4, 4.98, 25.18], [2.51, 6.85, 25.25], [-2.7, 5.08, 24.87], [-0.42, 0.78, 24.93], [-3.01, 9.8, 48.22], [-2.37, 12.39, 49.04], [-1.1, 12.69, 46.54], [-5.07, 9.41, 46.42], [-3.47, 9.72, 44.11], [-2.51, 12.37, 44.1], [-1.01, 12.72, 41.75], [-5.01, 9.44, 41.75], [-3.47, 9.72, 39.4], [-2.51, 12.37, 39.4], [-1.01, 12.72, 37.05], [-5.01, 9.44, 37.05], [-3.47, 9.72, 34.7], [-2.51, 12.37, 34.69], [-1.01, 12.72, 32.34], [-5.01, 9.44, 32.35], [-3.32, 9.86, 30.12], [-2.88, 12.6, 30.21], [-0.69, 12.55, 28.61], [-4.84, 9.18, 27.74], [-1.77, 5.37, 48.22], [-1.13, 7.96, 49.04], [0.14, 8.25, 46.54], [-3.83, 4.98, 46.42], [-2.23, 5.28, 44.11], [-1.28, 7.94, 44.1], [0.23, 8.28, 41.75], [-3.77, 5.0, 41.75], [-2.23, 5.28, 39.4], [-1.28, 7.94, 39.4], [0.23, 8.28, 37.05], [-3.77, 5.0, 37.05], [-2.23, 5.28, 34.7], [-1.28, 7.94, 34.69], [0.23, 8.28, 32.34], [-3.77, 5.0, 32.35], [-1.96, 5.22, 30.2], [-1.31, 7.94, 29.9], [-0.1, 7.93, 27.25], [-3.9, 4.66, 28.03], [-0.54, 0.93, 48.22], [0.1, 3.52, 49.04], [1.37, 3.81, 46.54], [2.33, 6.46, 46.42], [3.93, 6.76, 44.11], [-0.05, 3.5, 44.1], [1.46, 3.85, 41.75], [2.39, 6.48, 41.75], [3.93, 6.76, 39.4], [-0.05, 3.5, 39.4], [1.46, 3.85, 37.05], [2.39, 6.48, 37.05], [3.93, 6.76, 34.7], [-0.05, 3.5, 34.69], [1.46, 3.85, 32.34], [2.39, 6.48, 32.35], [-0.69, 1.18, 30.32], [0.32, 3.68, 29.72], [2.19, 4.25, 27.22], [2.36, 6.85, 28.18], [-4.24, 14.24, 48.22], [-8.53, 10.92, 49.04], [-7.27, 11.21, 46.54], [-6.3, 13.85, 46.42], [-4.7, 14.15, 44.11], [-8.68, 10.89, 44.1], [-7.17, 11.24, 41.75], [-6.24, 13.88, 41.75], [-4.7, 14.15, 39.4], [-8.68, 10.89, 39.4], [-7.17, 11.24, 37.05], [-6.24, 13.88, 37.05], [-4.7, 14.15, 34.7], [-8.68, 10.89, 34.69], [-7.17, 11.24, 32.34], [-6.24, 13.88, 32.35], [-5.3, 14.78, 29.95], [-8.48, 11.11, 29.83], [-7.42, 10.22, 27.33], [-5.62, 14.13, 27.32]], "largest_force_eV_per_A": 0.033}, "notes_on_the_results": {"warnings": ["Alone, the slab of ScAlN₂ has states deep in its gap, as a face that isn't fully reconstructed does. Its bare levels, the dipole and the work may therefore be far from a real surface's, and so may the line-up where the crystals hardly bond."]}, "run_times": ["structure search with the learned potential PET-MAD and D3 (272 atoms): 958 s on 16 vCPUs (AMD EPYC).", "r²SCAN+rVV10 potentials and edges of a bulk crystal in our DFT code, 2 runs (4 to 8 atoms): 4 s each on 16 vCPUs (AMD EPYC).", "HSE06 band edges of a bulk crystal in our DFT code, 2 runs (4 to 8 atoms): 5 to 8 s each on 16 vCPUs (AMD EPYC).", "r²SCAN+rVV10 relaxation of a slab in our DFT code, 7 runs (80 to 272 atoms): 109 to 2,478 s each on 16 vCPUs (AMD EPYC, Intel Xeon).", "r²SCAN+rVV10 single point of a slab in our DFT code, 3 runs (272 atoms): 485 to 1,051 s each on 60 vCPUs (AMD EPYC, Intel Xeon).", "r²SCAN+rVV10 single point of a slab in our DFT code, 4 runs (80 to 192 atoms): 107 to 183 s each on 16 vCPUs (AMD EPYC, Intel Xeon)."]}